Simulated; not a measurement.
{"material": "Pnna SnWO₄(010) on R-3 ZnSnF₆(01-12)", "family": "junctions of semiconductors and insulators", "design": {"substrate": "ZnSnF6", "film": "SnWO4", "fit": 1}, "method": "One abrupt interface between two stoichiometric slabs in vacuum, at 0 K, with the film strained to the substrate. Indices are on the axes of each space group's standard setting. Each crystal was relaxed beforehand in r²SCAN+rVV10 in VASP. The learned potential PET-MAD ranked its faces and endings, and with D3 chose the arrangement, and but for magnetic metals and some other magnets set the film's thinning and inner displacements and each slab's far face, which DFT holds as they are. r²SCAN+rVV10 in our DFT code (PAW, 480 eV, dipole correction) relaxed up to 6 Å on each side of the interface, and the same atoms of each slab alone, for up to three pairs of endings. The values are those of the pair with the highest work of separation less the cost of its two cuts, which is the potential's less what the bare slabs gain in DFT. Band edges are those of the unstrained bulk crystals in HSE06, plus any spin–orbit shift from r²SCAN in VASP, lined up by the atoms' potentials in each slab's middle, and followed to the interface along any field there.", "check_against_measurements": {"summary": "The valence offsets were compared with published measurements on 103 pairs, whatever face was measured, and the conduction offsets on 40, many of them derived from measured gaps. They were 0.91 and 0.93 eV off (root mean square). Half of the valence offsets were within 0.38 eV, but 19 missed by over 1 eV, and the worst by 3.9 eV. Sorted afterwards, those with a face that is said to be made neutral by a partly filled plane, or with a warning of a field, did no better than predicting no change, and those with a gap of over 6 eV were about 1.2 eV off. The work and the dipole are unchecked. About a fifth of the library was added after this comparison: most of its magnets, ordered alloys and semimetals, every crystal of over 24 atoms, and those with Pr, Nd or a noble gas.", "properties": {"valence offset": {"bar": "missed, with a mean error in a change of 0.92 eV, against a bar of 0.35 and 1.76 for predicting no change", "least_change_taken_as_resolved": "0.95 eV"}, "conduction offset": {"bar": "missed, with a mean error in a change of 0.70 eV, against a bar of 0.35 and 1.42 for predicting no change", "least_change_taken_as_resolved": "0.95 eV"}}}, "known_limit": "Our DFT code often warns that a k-mesh, which is shifted off Γ, lacks the crystal's symmetry. For 107 bulk crystals with that warning, the HSE06 gaps were within 0.1 eV of VASP's. Its effect on the slabs is untested.", "warnings": ["Nothing tests how far the two crystals would react in time, or whether this interface could be grown. Other faces, endings or oxygen contents can give very different values."], "caution": "Some of these results are doubtful; see the notes after them.", "substrate": {"formula": "ZnSnF6", "space_group": "R-3", "lattice_lengths_A": [5.0, 5.0, 13.991], "face": "(01-12)", "cells_in_the_ending": 1, "outer_planes_before_relaxing": "F, F₂ at 1.3 Å, ZnSn at 1.8 Å, F₂ at 2.4 Å (the cut goes through a plane of F₂, and leaves it partly filled, with F)", "on_the_relaxed_bare_face": "each element's outermost atom lies at a depth of 0.0 Å for F, 1.7 Å for Sn and 2.0 Å for Zn", "hse06_gap_eV": 6.33, "r2scan_rvv10_gap_without_spin_orbit_coupling_eV": 4.55, "spin_orbit_coupling_included": true, "bare_ionisation_energy_eV": 11.96, "bare_electron_affinity_eV": 5.64}, "film": {"formula": "SnWO4", "space_group": "Pnna", "lattice_lengths_A": [5.564, 11.667, 4.98], "face": "(010)", "cells_in_the_ending": 1, "outer_planes_before_relaxing": "Sn, O₂ at 1.2 Å, O₂ at 2.4 Å, W₂ at 2.9 Å (the cut goes through a plane of Sn₂, and leaves it partly filled, with Sn)", "on_the_relaxed_bare_face": "each element's outermost atom lies at a depth of 0.0 Å for Sn, 0.8 Å for O and 2.5 Å for W", "note": "The lattice lengths are the unstrained crystal's, and the bare levels the strained film's.", "hse06_gap_eV": 1.78, "r2scan_rvv10_gap_without_spin_orbit_coupling_eV": 1.25, "spin_orbit_coupling_included": true, "bare_ionisation_energy_eV": 5.57, "bare_electron_affinity_eV": 3.79}, "fit": "1 cell of SnWO₄(010) on 1 of ZnSnF₆(01-12), with [001] along [2-1-10], in 27.4 Å² and 88 atoms; the film is strained by +0.4% and −1.4% in the plane and +0.4% along its normal", "values": {"valence_offset_eV": 4.49, "conduction_offset_eV": -0.06, "work_of_separation_J_per_m2": 0.46, "shortest_distance_across_A": 2.8, "interface_dipole_eV": -1.9, "alignment": "between types I and II, as the two conduction edges are nearly level"}, "standard_errors": {}, "definitions": {"valence_offset_eV": "The film's valence edge less the substrate's.", "conduction_offset_eV": "The film's conduction edge less the substrate's.", "work_of_separation_J_per_m2": "The energy to part the interface into two relaxed slabs, with the film still strained.", "shortest_distance_across_A": "The shortest distance between an atom of the substrate and one of the film.", "interface_dipole_eV": "How far joining raises the film's levels against the substrate's, from where a common vacuum level puts them."}, "search": ["the learned potential PET-MAD, with D3's dispersion, relaxed 32 placings, and has a work of separation of 0.52 J/m² for this one", "ZnSnF₆ ends, before relaxing and in one cell of its face, in F, F₂ at 1.3 Å, ZnSn at 1.8 Å, F₂ at 2.4 Å (the cut goes through a plane of F₂, and leaves it partly filled, with F)", "SnWO₄ ends, before relaxing and in one cell of its face, in Sn, O₂ at 1.2 Å, O₂ at 2.4 Å, W₂ at 2.9 Å (the cut goes through a plane of Sn₂, and leaves it partly filled, with Sn)"], "other_endings": [], "bonding": "shortest distance across 2.80 Å (Sn–Zn, the film's atom first); contacts within 1.17 times their covalent radii and 0.7 Å of both atoms' shortest: Sn–Zn 3.6 per nm² at 2.80 Å", "structure": {"cell_A": [[5.0, 0.0, 0.0], [0.0, 5.485, 0.0], [0.0, 0.0, 56.0]], "symbols": "F F F Zn Sn F F F F F F Zn Sn F F F F F F Zn Sn F F F F F F Zn Sn F F F F F F Zn Sn F F F Sn O O O O W W O O O O Sn Sn O O O O W W O O O O Sn Sn O O O O W W O O O O Sn Sn O O O O W W O O O O Sn", "substrate_atoms": 40, "positions_from_the_learned_potential_A": [[3.21, 4.76, 7.01], [1.49, 2.9, 8.26], [0.85, 0.16, 8.31], [0.01, 1.8, 8.95], [2.48, 4.57, 8.75], [4.04, 3.46, 9.33], [3.37, 0.79, 9.34], [1.83, 4.37, 10.62], [0.79, 1.62, 10.77], [4.13, 5.19, 12.0], [3.41, 2.42, 12.0], [2.5, 4.13, 12.56], [5.0, 1.39, 12.56], [1.61, 0.37, 13.1], [0.87, 3.08, 13.1], [4.26, 1.16, 14.38], [3.24, 3.89, 14.41], [1.63, 1.98, 15.69], [0.89, 4.69, 15.7], [5.0, 0.93, 16.24], [2.5, 3.67, 16.24], [4.11, 2.65, 16.78], [3.37, 5.36, 16.78], [1.76, 3.44, 18.06], [0.74, 0.69, 18.1], [4.13, 4.26, 19.37], [3.39, 1.48, 19.38], [2.49, 3.2, 19.9], [0.0, 0.46, 19.89], [1.58, 4.9, 20.5], [0.89, 2.12, 20.51], [4.22, 0.24, 21.72], [3.23, 2.97, 21.83], [1.66, 1.02, 23.13], [0.93, 3.8, 23.11], [0.0, 0.02, 23.5], [2.53, 2.73, 23.66], [4.14, 1.68, 24.19], [3.46, 4.42, 24.22], [1.79, 2.63, 25.44], [2.86, 2.65, 48.99], [4.55, 1.87, 48.1], [3.44, 4.48, 48.15], [1.35, 0.25, 46.98], [1.85, 2.88, 47.04], [2.77, 4.8, 46.47], [0.31, 2.01, 46.43], [3.86, 0.64, 45.9], [4.34, 3.4, 45.88], [1.04, 1.56, 44.73], [2.07, 4.28, 44.79], [2.67, 2.36, 43.57], [0.45, 5.11, 43.57], [2.05, 0.44, 42.34], [1.08, 3.18, 42.34], [4.02, 1.73, 41.22], [4.1, 4.48, 41.22], [0.31, 2.84, 40.64], [2.81, 0.09, 40.64], [1.59, 1.72, 40.07], [1.53, 4.47, 40.07], [3.57, 0.44, 38.95], [4.55, 3.19, 38.95], [2.95, 2.38, 37.71], [0.17, 5.13, 37.71], [4.55, 1.56, 36.49], [3.57, 4.31, 36.49], [1.52, 0.27, 35.36], [1.61, 3.01, 35.36], [2.81, 4.65, 34.79], [0.31, 1.91, 34.79], [4.09, 0.28, 34.22], [4.03, 3.03, 34.23], [1.07, 1.56, 33.09], [2.06, 4.3, 33.09], [2.67, 2.36, 31.86], [0.45, 5.11, 31.86], [2.05, 0.48, 30.73], [1.09, 3.24, 30.66], [4.22, 1.43, 29.6], [3.81, 4.15, 29.63], [0.34, 2.71, 28.98], [2.83, 0.02, 29.01], [1.72, 1.73, 28.44], [1.32, 4.6, 28.39], [3.63, 0.18, 27.4], [4.64, 3.07, 27.35], [0.32, 4.83, 26.45]], "relaxed_positions_A": [[3.21, 4.76, 7.01], [1.49, 2.9, 8.26], [0.85, 0.16, 8.31], [0.01, 1.8, 8.95], [2.48, 4.57, 8.75], [4.04, 3.46, 9.33], [3.37, 0.79, 9.34], [1.83, 4.37, 10.62], [0.79, 1.62, 10.77], [4.13, 5.19, 12.0], [3.41, 2.42, 12.0], [2.5, 4.13, 12.56], [5.0, 1.39, 12.56], [1.61, 0.37, 13.1], [0.87, 3.08, 13.1], [4.26, 1.16, 14.38], [3.24, 3.89, 14.41], [1.63, 1.98, 15.69], [0.89, 4.69, 15.7], [5.0, 0.93, 16.24], [2.5, 3.67, 16.24], [4.11, 2.65, 16.78], [3.37, 5.36, 16.78], [1.76, 3.44, 18.06], [0.74, 0.69, 18.1], [4.13, 4.26, 19.37], [3.39, 1.48, 19.38], [2.5, 3.2, 19.92], [-0.0, 0.46, 19.91], [1.6, 4.93, 20.44], [0.87, 2.14, 20.46], [4.28, 0.24, 21.73], [3.23, 2.96, 21.78], [1.66, 1.04, 23.04], [0.91, 3.78, 23.0], [0.04, 0.01, 23.57], [2.5, 2.74, 23.6], [4.13, 1.73, 24.11], [3.39, 4.44, 24.13], [1.73, 2.65, 25.36], [2.81, 2.7, 48.81], [4.51, 1.92, 47.91], [3.4, 4.53, 47.96], [1.31, 0.3, 46.8], [1.81, 2.92, 46.85], [2.73, 4.85, 46.28], [0.27, 2.06, 46.24], [3.82, 0.69, 45.71], [4.3, 3.45, 45.69], [1.0, 1.6, 44.54], [2.02, 4.32, 44.6], [2.63, 2.41, 43.38], [0.41, 5.15, 43.38], [2.01, 0.49, 42.16], [1.03, 3.23, 42.16], [3.98, 1.78, 41.03], [4.06, 4.52, 41.03], [0.27, 2.88, 40.45], [2.77, 0.14, 40.46], [1.55, 1.77, 39.88], [1.49, 4.51, 39.88], [3.53, 0.49, 38.76], [4.51, 3.24, 38.76], [2.91, 2.43, 37.53], [0.13, 5.18, 37.52], [4.51, 1.61, 36.3], [3.53, 4.36, 36.31], [1.47, 0.32, 35.17], [1.57, 3.06, 35.17], [2.77, 4.7, 34.6], [0.27, 1.96, 34.6], [4.05, 0.33, 34.04], [3.99, 3.08, 34.04], [1.03, 1.61, 32.9], [2.01, 4.35, 32.9], [2.63, 2.41, 31.67], [0.41, 5.15, 31.67], [2.01, 0.5, 30.49], [1.04, 3.27, 30.41], [4.17, 1.44, 29.35], [3.75, 4.16, 29.38], [0.3, 2.74, 28.76], [2.79, 0.06, 28.8], [1.66, 1.75, 28.2], [1.26, 4.63, 28.16], [3.56, 0.2, 27.14], [4.59, 3.1, 27.11], [0.25, 4.86, 26.28]], "largest_force_eV_per_A": 0.04}, "notes_on_the_results": {"warnings": ["ZnSnF₆'s bare levels, and so the dipole, are those of its partly filled plane, and may be far from a real surface's. So may the line-up, where the crystals hardly bond.", "The slab of SnWO₄ carries a field, by which its levels are put 0.20 eV lower at the interface than in its middle. The values are less sure for that.", "SnWO₄'s bare levels, and so the dipole, are those of its partly filled plane, and may be far from a real surface's. So may the line-up, where the crystals hardly bond."]}, "run_times": ["structure search with the learned potential PET-MAD and D3 (88 atoms): 277 s on 16 vCPUs (AMD EPYC).", "r²SCAN+rVV10 potentials and edges of a bulk crystal in our DFT code, 2 runs (8 to 24 atoms): 4 to 9 s each on 16 vCPUs (AMD EPYC).", "HSE06 band edges of a bulk crystal in our DFT code (8 atoms): 13 s on 16 vCPUs (AMD EPYC).", "HSE06 band edges of a bulk crystal in our DFT code (24 atoms): 11 s on 60 vCPUs (AMD EPYC).", "r²SCAN+rVV10 relaxation of a slab in our DFT code, 3 runs (40 to 88 atoms): 59 to 1,556 s each on 16 vCPUs (AMD EPYC, Intel Xeon).", "r²SCAN+rVV10 single point of a slab in our DFT code, 3 runs (40 to 88 atoms): 20 to 123 s each on 16 vCPUs (Intel Xeon)."]}